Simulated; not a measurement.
{"formula": "SrLaRh2O6", "space_group": "Pmn2_1", "property": "orbital make-up of the electronic states", "method": {"name": "r²SCAN, with Löwdin's projections of the states", "program": "our DFT code", "known_error": "In our tests on 61 crystals, our DFT code and VASP agreed within 0.05 eV on a centre and 1 point on a share nine times in ten, but another choice of orbitals often changes a share by 10 to 60% of itself, and typically moves a centre by 0.1 eV, or by 0.3 for an early metal's d and 0.7 for a metal's p."}, "notes": ["Our DFT code projects the states on free atoms' orbitals, made orthogonal by Löwdin's method, and our own script averages over energy, so counts and shares are approximate.", "A shell's centre is the mean energy of the middle 80% of its filled states, over all its element's atoms, and its marks are the means around their 10% and 90% points. Its count includes its share of the bonds, so a formally empty shell has one too.", "What a shell has below the lowest energy that is counted, as in the 2s bands of N, O and F, is left out, so its count can be short.", "Energies are from the Fermi level, and states are counted down to −12 eV. A shell may have gaps between its marks, so its centre is a mean and needn't be a level. Weight in a distant band can pull a mark far out, and the centre too.", "Densities of states are of both spins, and are converged to about 5%, except beside narrow peaks and in dips. Those at the Fermi level are averaged over about 0.1 eV, so beside a steep edge they take in its tail.", "The rest of the states lies in shells that aren't named, such as most elements' outer s, or in no orbital, as between the atoms. Most metals' empty p shells aren't projected on, so their neighbours' counts and shares take in part of that weight.", "The empty d shell of Sr is projected on for the shares, and not for the counts.", "The d shells of Sr and La are wide enough to take in part of the neighbours' states, so their weight in the filled states and at the Fermi level can be too high.", "The f shell of La is empty in the free atom, so its count is mixed in from other states, and its weight in the filled states and at the Fermi level depends much on the projection.", "The remaining notes are on the crystal's structure and ground state.", "Without a U, r²SCAN can turn an insulating oxide or halide with moments into a metal.", "r²SCAN can give a metal moments that are too large, or that the real one lacks, and can choose the wrong order."], "structure": {"cell": {"a": 7.862, "b": 5.659, "c": 5.537}, "sites": [["Sr", "2a", 0, 0.2052, 0], ["La", "2a", 0, 0.7019, 0.4791], ["Rh", "4b", 0.2499, 0.2481, 0.4907], ["O", "2a", 0, 0.2779, 0.5689], ["O", "2a", 0, 0.7691, 0.9036], ["O", "4b", 0.2064, 0.9539, 0.2884], ["O", "4b", 0.2078, 0.4597, 0.1987]], "relaxed_in": "r²SCAN", "starting_structure": "a guess, made by putting other elements into another crystal's structure, and relaxing or resizing it with learned potentials"}, "values": {"filled_shells": {"La 5d": {"electrons_per_atom": 1.2, "centre_eV": -4.02, "lower_mark_eV": -6.0, "upper_mark_eV": -1.2}, "La 4f": {"electrons_per_atom": 0.2, "centre_eV": -2.83, "lower_mark_eV": -5.2, "upper_mark_eV": -0.6}, "Rh 4d": {"electrons_per_atom": 7.1, "centre_eV": -3.07, "lower_mark_eV": -6.2, "upper_mark_eV": -0.4}, "O 2p": {"electrons_per_atom": 4.9, "centre_eV": -3.61, "lower_mark_eV": -6.1, "upper_mark_eV": -1.1}}, "states_at_the_fermi_level_per_eV_per_atom": 0.39, "mean_states_per_eV_per_atom_in_ranges_from_the_fermi_level": {"−1.5 to 0 eV": 0.67, "−0.3 to 0 eV": 0.5, "0 to 0.3 eV": 0.31, "0 to 1.5 eV": 0.2}, "shares_at_the_fermi_level_percent": {"Rh 4d": 56, "O 2p": 38, "La 5d": 2, "Sr 4d": 1, "the rest": 2}, "states_at_the_fermi_level_per_eV_per_atom_of_its_element": {"Sr 4d": 0.034, "La 5d": 0.069, "La 4f": 0.018, "Rh 4d": 1.09, "O 2p": 0.25}}, "ground_state": {"method": "r²SCAN", "program": "our DFT code", "energy_above_hull_meV_per_atom": 2, "magnetic_order": "ferromagnetic"}, "notes_on_the_results": {"notes": ["Within 1.5 eV of the Fermi level the density of states, per eV and atom and averaged over about 0.1 eV, is highest (1.15) at −0.60 eV. It stays above half of that from −1.03 to −0.18 eV. Unaveraged, it is under 0.002, as in a gap or a very light band, from about +0.48 to +0.78 eV."]}, "run_times": {"this_property": ["Our DFT code, r²SCAN single point with density of states, 2 runs (20 atoms, 245 k-points, 1,296-point k-mesh for the density of states, spin-polarised): 3.6 to 4.9 min each on 16 vCPUs (AMD EPYC).", "Of these, the runs added for the analysis of the shells (methods run: r²SCAN) used 57 vCPU-minutes.", "Of these, the runs added for the analysis of the Fermi level (methods run: r²SCAN) used 78 vCPU-minutes.", "A calculation may also rest on runs that weren't added for it."]}}